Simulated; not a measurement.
{"material": "I4/mmm TiGa₃(001) on P6₃mc InN(11-20)", "family": "metals on semiconductors and insulators", "design": {"substrate": "InN", "film": "TiGa3", "fit": 1}, "method": "One abrupt interface between two stoichiometric slabs in vacuum, at 0 K, with the film strained to the substrate. Indices are on the axes of each space group's standard setting. Each crystal was relaxed beforehand in r²SCAN+rVV10 in VASP. The learned potential PET-MAD ranked its faces and endings, and with D3 chose the arrangement, and but for magnetic metals and some other magnets set the film's thinning and inner displacements and each slab's far face, which DFT holds as they are. r²SCAN+rVV10 in our DFT code (PAW, 480 eV, dipole correction) relaxed up to 6 Å on each side of the interface, and the same atoms of each slab alone, for up to three pairs of endings. The values are those of the pair with the highest work of separation less the cost of its two cuts, which is the potential's less what the bare slabs gain in DFT. Band edges are those of the unstrained bulk crystals in HSE06, plus any spin–orbit shift from r²SCAN in VASP, lined up by the atoms' potentials in each slab's middle, and followed to the interface along any field there.", "check_against_measurements": {"summary": "The barriers were compared with published measurements on 249 pairs, whatever face was measured and with a pair's two barriers related by its measured gap, and were 0.45 eV off for electrons and 0.53 for holes (root mean square), with the largest misses on wide gaps. Their differences between two substrates under one metal beat predicting none, though for electrons only narrowly without the gaps of over 5 eV, but those between two metals on one substrate didn't: they were 0.44 eV off against 0.38, though 70% of those measured at 0.2 eV or more had the right sign. The works were compared with those of 62 pairs, mostly from liquid drops on ceramics or glass and then raised by 28% (the median by which the solid metals' calculated surface energies exceed their liquids' measured surface tensions), and were 0.76 J/m² too high on average, most of all on nitrides, SiC and diamond, and their differences were worse than predicting none (1.04 against 0.54 J/m²). The dipole is unchecked. Where two metals' barriers were calculated to differ by 0.65 eV or more, the measured difference was typically a third of that, so a ranking of metals is the calculation's, and may not hold in real contacts. The 25 electron barriers that were calculated at 0.6 eV or less, with 1.5 eV or more for holes, were 0.5 eV too low on average. About a fifth of the library was added after this comparison: most of its magnets, ordered alloys and semimetals, every crystal of over 24 atoms, and those with Pr, Nd or a noble gas. Eleven electron barriers with those metals, seven of them Cr's, were then 0.77 eV off, or 0.43 without Cr on BN, which was 2.2 eV too low. Three more were stopped unfinished.", "properties": {"electron barrier": {"bar": "missed, with an error in a change of substrate of 0.63 eV, against a bar of 0.40 and 1.31 for predicting no change", "least_change_taken_as_resolved": "0.65 eV"}, "hole barrier": {"bar": "missed, with an error in a change of substrate of 0.80 eV, against a bar of 0.40 and 1.71 for predicting no change", "least_change_taken_as_resolved": "0.8 eV"}}, "failed": {"a barrier's change between two metals on one substrate": "an error of 0.44 eV, against a bar of 0.40 and 0.38 for predicting no change", "work of separation": "an error in a change of 1.04 J/m², against a bar of 0.45 and 0.54 for predicting no change"}}, "known_limit": "Against measurements of liquid metals on crystals with a gap, this method's works of separation did worse than predicting no change. They are those of ideal, clean faces, and can be many times the measured ones, above all on diamond, SiC and nitrides.", "warnings": ["Nothing tests how far the two crystals would react in time, or whether this interface could be grown. Other faces, endings or oxygen contents can give very different values."], "caution": "Some of these results are doubtful; see the notes after them.", "substrate": {"formula": "InN", "space_group": "P6_3mc", "lattice_lengths_A": [3.54, 3.54, 5.723], "face": "(11-20)", "cells_in_the_ending": 1, "outer_planes_before_relaxing": "In₂N₂, In₂N₂ at 1.8 Å", "on_the_relaxed_bare_face": "each element's outermost atom lies at a depth of 0.0 Å for N and 0.2 Å for In", "hse06_gap_eV": 0.68, "r2scan_rvv10_gap_without_spin_orbit_coupling_eV": 0.04, "spin_orbit_coupling_included": true, "bare_ionisation_energy_eV": 5.95, "bare_electron_affinity_eV": 5.27}, "film": {"formula": "TiGa3", "space_group": "I4/mmm", "lattice_lengths_A": [3.751, 3.751, 8.709], "face": "(001)", "cells_in_the_ending": 1, "outer_planes_before_relaxing": "TiGa, Ga₂ at 2.2 Å", "on_the_relaxed_bare_face": "each element's outermost atom lies at a depth of 0.0 Å for Ga and 0.4 Å for Ti", "note": "The lattice lengths are the unstrained crystal's, and the bare levels the strained film's.", "bare_work_function_eV": 4.34}, "fit": "5 cells of TiGa₃(001) on 2 of InN(11-20), with [2-10] along [1-101], in 70.2 Å² and 164 atoms; the film is strained by +3.4% and −3.5% in the plane and +0.5% along its normal", "values": {"electron_barrier_eV": -0.85, "hole_barrier_eV": 1.53, "work_of_separation_J_per_m2": 2.32, "shortest_distance_across_A": 1.85, "interface_dipole_eV": -0.08}, "standard_errors": {"electron_barrier_eV": 0.85, "hole_barrier_eV": 0.85, "interface_dipole_eV": 0.85}, "definitions": {"electron_barrier_eV": "The substrate's conduction edge less the Fermi level.", "hole_barrier_eV": "The Fermi level less the substrate's valence edge.", "work_of_separation_J_per_m2": "The energy to part the interface into two relaxed slabs, with the film still strained.", "shortest_distance_across_A": "The shortest distance between an atom of the substrate and one of the film.", "interface_dipole_eV": "How far joining raises the film's levels against the substrate's, from where a common vacuum level puts them.", "standard_errors": "Rough allowances for tied endings, a field in a slab, charge in r²SCAN's bands or a semimetal's gap on the k-mesh. They aren't statistical, and leave out the method's own error."}, "search": ["the learned potential PET-MAD, with D3's dispersion, relaxed 32 placings of 2 pairs of endings, and has a work of separation of 2.44 J/m² for this one", "InN ends, before relaxing and in one cell of its face, in In₂N₂, In₂N₂ at 1.8 Å", "TiGa₃ ends, before relaxing and in one cell of its face, in TiGa, Ga₂ at 2.2 Å"], "other_endings": ["in the same DFT with TiGa₃ ending in Ga₂, TiGa at 2.2 Å, which ranks 0.45 J/m² behind: electron barrier −0.73 eV, hole barrier 1.42 eV, dipole +0.03 eV and work of separation 1.88 J/m², with a bare work function of 4.57 eV for TiGa₃ and Ga–N nearest across (its joined cell's furthest atom, of Ga, moved 1.86 Å; less sure, for charge in r²SCAN's own bands, a negative barrier, a rearranged joined cell and the start of a reaction or of mixing)"], "bonding": "shortest distance across 1.85 Å (Ti–N, the film's atom first); contacts within 1.17 times their covalent radii and 0.7 Å of both atoms' shortest: Ti–N 4.3 per nm² at 1.85–1.91 Å, Ga–N 1.4 per nm² at 1.89 Å, Ga–In 5.7 per nm² at 2.66–3.08 Å, Ti–In 2.8 per nm² at 2.71–2.86 Å", "structure": {"cell_A": [[5.723, 6.132, 0.0], [-5.723, 6.132, 0.0], [0.0, 0.0, 48.0]], "symbols": "In In N N In In N N In In N N In In N N In In N N In In N N In In N N In In N N In In N N In In N N In In N N In In N N In In N N In In N N In In N N In In N N In In N N In In N N In In N N In In N N In In N N In In N N In In N N In In N N In In N N In In N N Ga Ga Ti Ga Ga Ga Ti Ga Ga Ga Ti Ga Ga Ga Ti Ga Ga Ga Ti Ga Ga Ga Ti Ga Ga Ga Ti Ga Ga Ga Ti Ga Ga Ga Ti Ga Ga Ga Ti Ga Ga Ga Ti Ga Ga Ga Ti Ga Ga Ga Ti Ga Ga Ga Ti Ga Ga Ga Ti Ga", "substrate_atoms": 104, "positions_from_the_learned_potential_A": [[-0.12, 3.88, 7.0], [-2.99, 8.38, 7.0], [3.57, 4.13, 6.75], [0.71, 2.0, 6.75], [0.01, 0.99, 8.5], [2.87, 5.14, 8.5], [-2.15, 7.16, 8.54], [0.71, 5.1, 8.54], [0.0, 4.08, 10.34], [-2.86, 8.19, 10.34], [3.56, 4.1, 10.3], [0.7, 2.03, 10.3], [0.01, 1.02, 12.08], [2.87, 5.11, 12.08], [-2.16, 7.15, 12.08], [0.7, 5.11, 12.08], [0.01, 4.09, 13.85], [-2.85, 8.18, 13.85], [3.57, 4.09, 13.85], [0.7, 2.04, 13.85], [0.01, 1.02, 15.62], [2.87, 5.11, 15.62], [-2.16, 7.15, 15.62], [0.7, 5.11, 15.62], [0.01, 4.09, 17.39], [-2.85, 8.18, 17.39], [3.57, 4.09, 17.39], [0.7, 2.04, 17.39], [0.01, 1.02, 19.16], [2.87, 5.11, 19.16], [-2.16, 7.15, 19.16], [0.7, 5.11, 19.16], [0.01, 4.09, 20.93], [-2.85, 8.18, 20.93], [3.57, 4.09, 20.93], [0.7, 2.04, 20.93], [0.01, 1.02, 22.7], [2.87, 5.11, 22.7], [-2.16, 7.15, 22.7], [0.7, 5.11, 22.7], [-0.02, 4.07, 24.41], [-2.88, 8.18, 24.43], [3.58, 4.07, 24.44], [0.68, 2.03, 24.53], [0.09, 0.99, 26.32], [2.88, 5.18, 26.11], [-2.23, 7.07, 26.15], [0.71, 5.15, 26.16], [0.08, 4.14, 27.88], [-2.55, 8.09, 27.96], [3.52, 4.07, 27.78], [0.81, 2.03, 28.19], [-0.12, 10.01, 7.0], [2.74, 8.38, 7.0], [-2.15, 4.13, 6.75], [0.71, 8.13, 6.75], [0.01, 7.13, 8.5], [-2.85, 5.14, 8.5], [3.57, 7.16, 8.54], [0.71, 11.23, 8.54], [0.0, 10.21, 10.34], [2.87, 8.19, 10.34], [-2.17, 4.1, 10.3], [0.7, 8.16, 10.3], [0.01, 7.15, 12.08], [-2.85, 5.11, 12.08], [3.57, 7.15, 12.08], [0.7, 11.24, 12.08], [0.01, 10.22, 13.85], [2.87, 8.18, 13.85], [-2.16, 4.09, 13.85], [0.7, 8.18, 13.85], [0.01, 7.15, 15.62], [-2.85, 5.11, 15.62], [3.57, 7.15, 15.62], [0.7, 11.24, 15.62], [0.01, 10.22, 17.39], [2.87, 8.18, 17.39], [-2.16, 4.09, 17.39], [0.7, 8.18, 17.39], [0.01, 7.15, 19.16], [-2.85, 5.11, 19.16], [3.57, 7.15, 19.16], [0.7, 11.24, 19.16], [0.01, 10.22, 20.93], [2.87, 8.18, 20.93], [-2.16, 4.09, 20.93], [0.7, 8.18, 20.93], [0.01, 7.15, 22.7], [-2.85, 5.11, 22.7], [3.57, 7.15, 22.7], [0.7, 11.24, 22.7], [0.02, 10.22, 24.45], [2.89, 8.18, 24.45], [-2.17, 4.09, 24.5], [0.72, 8.17, 24.51], [-0.07, 7.14, 26.19], [-2.87, 5.03, 26.28], [3.63, 7.21, 26.24], [0.7, 11.17, 26.29], [0.01, 10.27, 28.14], [3.02, 7.97, 28.16], [-2.11, 4.08, 28.11], [-0.14, 7.98, 28.22], [-1.49, 6.25, 41.25], [-3.79, 5.03, 41.2], [-2.07, 4.4, 38.96], [-3.21, 6.86, 39.09], [-3.78, 5.03, 36.86], [-1.49, 6.25, 36.86], [-3.2, 6.85, 34.66], [-2.08, 4.41, 34.76], [-1.44, 6.2, 32.48], [-3.79, 5.03, 32.57], [1.22, 2.59, 29.95], [-2.96, 6.7, 30.4], [1.94, 5.02, 41.25], [-0.35, 3.8, 41.2], [1.37, 3.18, 38.96], [0.22, 5.63, 39.09], [-0.35, 3.8, 36.86], [1.94, 5.02, 36.86], [0.21, 5.61, 34.67], [1.38, 3.17, 34.69], [1.98, 5.06, 32.53], [-0.31, 3.84, 32.5], [-0.48, 7.64, 30.01], [0.64, 5.24, 30.27], [3.08, 8.7, 41.25], [0.79, 7.48, 41.2], [2.51, 6.86, 38.96], [1.37, 9.31, 39.09], [0.8, 7.48, 36.86], [3.09, 8.7, 36.86], [1.34, 9.34, 34.7], [2.51, 6.85, 34.75], [3.05, 8.75, 32.66], [0.77, 7.49, 32.64], [0.22, 11.9, 30.48], [1.32, 9.51, 30.57], [0.79, 1.34, 41.25], [4.22, 6.25, 41.2], [0.22, 11.76, 38.96], [-0.92, 1.95, 39.09], [4.23, 6.25, 36.86], [0.8, 1.35, 36.86], [-0.91, 1.97, 34.69], [0.21, 11.77, 34.75], [0.87, 1.29, 32.56], [4.24, 6.19, 32.59], [-1.96, 4.29, 30.02], [-1.02, 1.91, 30.78], [-0.35, 9.93, 41.25], [-2.64, 8.7, 41.2], [-0.92, 8.08, 38.96], [3.66, 4.4, 39.09], [-2.64, 8.71, 36.86], [-0.35, 9.93, 36.86], [3.66, 4.37, 34.64], [-0.93, 8.07, 34.68], [-0.43, 9.96, 32.46], [-2.63, 8.68, 32.34], [2.42, 7.05, 30.64], [3.31, 5.07, 29.36]], "relaxed_positions_A": [[-0.12, 3.88, 7.0], [-2.99, 8.38, 7.0], [3.57, 4.13, 6.75], [0.71, 2.0, 6.75], [0.01, 0.99, 8.5], [2.87, 5.14, 8.5], [-2.15, 7.16, 8.54], [0.71, 5.1, 8.54], [0.0, 4.08, 10.34], [-2.86, 8.19, 10.34], [3.56, 4.1, 10.3], [0.7, 2.03, 10.3], [0.01, 1.02, 12.08], [2.87, 5.11, 12.08], [-2.16, 7.15, 12.08], [0.7, 5.11, 12.08], [0.01, 4.09, 13.85], [-2.85, 8.18, 13.85], [3.57, 4.09, 13.85], [0.7, 2.04, 13.85], [0.01, 1.02, 15.62], [2.87, 5.11, 15.62], [-2.16, 7.15, 15.62], [0.7, 5.11, 15.62], [0.01, 4.09, 17.39], [-2.85, 8.18, 17.39], [3.57, 4.09, 17.39], [0.7, 2.04, 17.39], [0.01, 1.02, 19.16], [2.87, 5.11, 19.16], [-2.16, 7.15, 19.16], [0.7, 5.11, 19.16], [0.01, 4.09, 20.93], [-2.85, 8.18, 20.93], [3.57, 4.09, 20.93], [0.7, 2.04, 20.93], [0.01, 1.02, 22.7], [2.87, 5.11, 22.7], [-2.16, 7.15, 22.7], [0.7, 5.11, 22.7], [-0.01, 4.07, 24.43], [-2.88, 8.18, 24.44], [3.59, 4.07, 24.42], [0.69, 2.03, 24.51], [0.1, 1.0, 26.33], [2.89, 5.18, 26.11], [-2.21, 7.06, 26.15], [0.72, 5.15, 26.15], [0.14, 4.17, 27.91], [-2.56, 8.11, 27.95], [3.53, 4.07, 27.76], [0.82, 2.04, 28.17], [-0.12, 10.01, 7.0], [2.74, 8.38, 7.0], [-2.15, 4.13, 6.75], [0.71, 8.13, 6.75], [0.01, 7.13, 8.5], [-2.85, 5.14, 8.5], [3.57, 7.16, 8.54], [0.71, 11.23, 8.54], [0.0, 10.21, 10.34], [2.87, 8.19, 10.34], [-2.17, 4.1, 10.3], [0.7, 8.16, 10.3], [0.01, 7.15, 12.08], [-2.85, 5.11, 12.08], [3.57, 7.15, 12.08], [0.7, 11.24, 12.08], [0.01, 10.22, 13.85], [2.87, 8.18, 13.85], [-2.16, 4.09, 13.85], [0.7, 8.18, 13.85], [0.01, 7.15, 15.62], [-2.85, 5.11, 15.62], [3.57, 7.15, 15.62], [0.7, 11.24, 15.62], [0.01, 10.22, 17.39], [2.87, 8.18, 17.39], [-2.16, 4.09, 17.39], [0.7, 8.18, 17.39], [0.01, 7.15, 19.16], [-2.85, 5.11, 19.16], [3.57, 7.15, 19.16], [0.7, 11.24, 19.16], [0.01, 10.22, 20.93], [2.87, 8.18, 20.93], [-2.16, 4.09, 20.93], [0.7, 8.18, 20.93], [0.01, 7.15, 22.7], [-2.85, 5.11, 22.7], [3.57, 7.15, 22.7], [0.7, 11.24, 22.7], [0.03, 10.22, 24.47], [2.9, 8.18, 24.47], [-2.16, 4.09, 24.47], [0.72, 8.17, 24.5], [-0.05, 7.15, 26.23], [-2.86, 5.03, 26.29], [3.65, 7.21, 26.24], [0.72, 11.18, 26.28], [-0.0, 10.29, 28.13], [3.04, 7.97, 28.18], [-2.06, 4.07, 28.07], [-0.16, 7.98, 28.24], [-1.5, 6.23, 41.31], [-3.8, 5.01, 41.26], [-2.08, 4.39, 39.02], [-3.22, 6.84, 39.15], [-3.79, 5.01, 36.92], [-1.5, 6.23, 36.92], [-3.21, 6.84, 34.73], [-2.08, 4.4, 34.78], [-1.47, 6.19, 32.56], [-3.81, 5.01, 32.64], [1.25, 2.56, 29.94], [-3.0, 6.62, 30.42], [1.93, 5.01, 41.31], [-0.36, 3.78, 41.26], [1.36, 3.16, 39.02], [0.21, 5.61, 39.15], [-0.36, 3.78, 36.92], [1.93, 5.01, 36.92], [0.21, 5.6, 34.72], [1.38, 3.16, 34.71], [1.96, 5.05, 32.56], [-0.34, 3.82, 32.56], [-0.55, 7.68, 30.03], [0.62, 5.28, 30.28], [3.08, 8.69, 41.31], [0.78, 7.46, 41.26], [2.5, 6.84, 39.02], [1.36, 9.29, 39.15], [0.79, 7.46, 36.92], [3.08, 8.69, 36.92], [1.34, 9.32, 34.75], [2.51, 6.84, 34.79], [3.02, 8.7, 32.7], [0.75, 7.48, 32.65], [0.19, 11.9, 30.49], [1.32, 9.49, 30.54], [0.79, 1.33, 41.31], [4.22, 6.23, 41.26], [0.21, 11.74, 39.02], [-0.93, 1.93, 39.15], [4.22, 6.23, 36.92], [0.79, 1.33, 36.92], [-0.92, 1.96, 34.74], [0.2, 11.76, 34.8], [0.86, 1.29, 32.6], [4.22, 6.18, 32.61], [-1.98, 4.27, 29.96], [-1.01, 1.92, 30.76], [-0.36, 9.91, 41.31], [-2.65, 8.69, 41.26], [-0.93, 8.06, 39.02], [3.65, 4.39, 39.15], [-2.65, 8.69, 36.92], [-0.36, 9.91, 36.92], [3.65, 4.36, 34.68], [-0.94, 8.07, 34.7], [-0.42, 9.96, 32.49], [-2.64, 8.68, 32.4], [2.44, 7.04, 30.65], [3.26, 5.11, 29.32]], "largest_force_eV_per_A": 0.024}, "notes_on_the_results": {"warnings": ["r²SCAN all but closes InN's gap, so its edges are less sure.", "The Fermi level has reached r²SCAN's own conduction band, whose carriers hold it back, so the barriers are less sure. The edges are read just behind the relaxed atoms.", "A negative barrier's size isn't reliable, since the edges were corrected after the charge had settled, and the k-mesh misses the band's extremum. It means that there is little or no barrier, and that the other is about the gap.", "The joined cell has rearranged, moving an atom of Ga in TiGa₃ by 1.3 Å, and another search could end elsewhere.", "The crystals have begun to react or mix, and the values include that. These atoms have lost at least half of their shortest bonds to their own crystal, and are bonded to the other: 1 Ga of TiGa₃ (from Ga to N)."]}, "run_times": ["structure search with the learned potential PET-MAD and D3 (164 atoms): 470 s on 16 vCPUs (AMD EPYC).", "r²SCAN+rVV10 potentials and edges of a bulk crystal in our DFT code (4 atoms): 4 s on 16 vCPUs (AMD EPYC).", "HSE06 band edges of a bulk crystal in our DFT code (4 atoms): 6 s on 16 vCPUs (AMD EPYC).", "r²SCAN+rVV10 relaxation of a slab in our DFT code, 5 runs (60 to 164 atoms): 40 to 296 s each on 16 vCPUs (AMD EPYC, Intel Xeon).", "r²SCAN+rVV10 single point of a slab in our DFT code, 2 runs (164 atoms): 224 to 269 s each on 60 vCPUs (Intel Xeon).", "r²SCAN+rVV10 single point of a slab in our DFT code, 3 runs (60 to 104 atoms): 44 to 115 s each on 16 vCPUs (AMD EPYC, Intel Xeon)."]}